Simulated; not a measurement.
{"series": "Local modes of C_O–N_O(+2) across hosts", "what_changes": "the host", "about": "These values are gathered from the members' own records, and the series may have further members that aren't given here. A pair of members is compared in the methods that have both. The methods disagree on it if two put it in opposite orders, each by more than any stated margin, and it's otherwise too close to tell if one is within that margin. Signs are counted likewise. A percentage is null where the mean size is within the margin. Agreement between methods doesn't show that they're right.", "quantities": [{"quantity": "the harmonic wavenumber of the highest local vibrational mode of the defect's light atoms and their neighbours, in cm⁻¹", "methods_and_checks": ["Plane-wave PAW DFT in VASP, by finite displacements, in cells of 64 to 224 sites. Each method relaxes the defect itself, on one fixed lattice. A mode counts as local only outside the host's phonon bands, so a defect with none may still vibrate faster than one whose mode lies in a gap between them. Another method's value is for the mode that is highest in r²SCAN, though it may not be that method's own highest. It's r²SCAN's value times their ratio, which may be from a smaller cell or fewer k-points. A small v is a vacancy. For modes of heavier atoms, r²SCAN passed a check against 45 measured lines in semiconductors, with none in an oxide. It found no mode for one. Its harmonic values of the rest were 2.0% off on average and 9% at worst, and its changes between defects in one host were 8% off, with the right sign in 269 of the 270 that were over 3%. HSE06 was about 2% off, and PBEsol and RPBE 3 to 4% too low."], "members": [{"member": "monoclinic HfO₂", "note": "In r²SCAN it lies 109% above the host's phonon bands. The light atom with the largest share is C (55%), which is nearest to N at 1.24 Å and Hf at 2.27 Å.", "r²SCAN": 1716.0, "HSE06": 1771.0, "PBEsol": 1685.0, "RPBE": 1680.0}, {"member": "monoclinic ZrO₂", "note": "In r²SCAN it lies 116% above the host's phonon bands. The light atom with the largest share is C (54%), which is nearest to N at 1.23 Å and Zr at 2.29 Å.", "r²SCAN": 1741.0, "HSE06": 1790.0, "PBEsol": 1709.0, "RPBE": 1701.0}, {"member": "α-Al₂O₃", "note": "In r²SCAN it lies 28% above the host's phonon bands. The light atom with the largest share is C (55%), which is nearest to N at 1.41 Å and O at 1.53 Å.", "r²SCAN": 1120.0, "HSE06": 1150.0, "PBEsol": 1127.0, "RPBE": 1114.0}], "agreement": {"margin": 10.0, "all methods": {"on_each_member's_sign": {"agree": 3, "disagree": 0}, "on_each_pair's_order": {"agree": 3, "disagree": 0}}, "HSE06 against r²SCAN": {"on_each_member's_sign": {"agree": 3, "disagree": 0}, "on_each_pair's_order": {"agree": 3, "disagree": 0}, "mean_difference": 44.7, "mean_absolute_difference_as_percent_of_the_mean_size": 2.9, "mean_absolute_difference_in_changes_between_members_as_percent_of_their_mean_size": 4.0}, "PBEsol against r²SCAN": {"on_each_member's_sign": {"agree": 3, "disagree": 0}, "on_each_pair's_order": {"agree": 3, "disagree": 0}, "mean_difference": -18.7, "mean_absolute_difference_as_percent_of_the_mean_size": 1.5, "mean_absolute_difference_in_changes_between_members_as_percent_of_their_mean_size": 6.3}, "RPBE against r²SCAN": {"on_each_member's_sign": {"agree": 3, "disagree": 0}, "on_each_pair's_order": {"agree": 3, "disagree": 0}, "mean_difference": -27.3, "mean_absolute_difference_as_percent_of_the_mean_size": 1.8, "mean_absolute_difference_in_changes_between_members_as_percent_of_their_mean_size": 5.5}}}]}